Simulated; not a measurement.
{"subject": "Segregation of P to the Σ9 (114)[1-10] symmetric tilt boundary of Rh (fcc)", "series": ["Guests at the Σ9 (114)[1-10] symmetric tilt boundary of Rh (fcc), in which the guest changes", "P at the grain boundaries of Rh (fcc), in which the boundary changes", "P at the Σ9 (114)[1-10] symmetric tilt boundary of fcc metals, in which the host changes"], "method": "Plane-wave PAW r²SCAN, at a cutoff of 450 eV, with no spin–orbit coupling, zero-point energy or entropy. The periodic cell has 216 sites and one guest for every 1.23 nm² of the boundary, 10.7 Å from its images. Its size is fixed, and its second boundary, whose atoms are held, is 12.3 Å away. The learned potential PET-MAD proposed forms at the boundary from 64 starts. r²SCAN relaxed 7 of those forms, mostly the likeliest to be lowest. The perfect crystal, in a cell of 108 sites, was searched likewise. The starts had the guest both on sites and in holes, and an atom that it replaces goes to the perfect crystal. A guest beside a vacancy wasn't tried, and a large one may lie lower there. Relaxations ran to 0.015 eV/Å, looser than the program's default, on 4 k-points with a Gaussian smearing of 0.25 eV. Each energy is a single point on 20 k-points, at a smearing of 0.15 eV, with a search for lower electronic states, extrapolated to no smearing. In those the program solves a few k-points and interpolates to the rest, which isn't its default, and the search's trials take a coarser mesh. The other cells' meshes are about as dense. The other methods are such single points on r²SCAN's lowest structures, scaled to their own volume of Rh: PBEsol (360 eV, lengths × 0.9943) and RPBE (360 eV, lengths × 1.0142). Neighbours are an element's atoms up to 1.25 times as far as its nearest. A segregation energy is a form's energy less that of the guest's lowest form in the perfect crystal, so a negative one means that the boundary binds it. Whether the guest would dissolve or precipitate isn't tested.", "known_errors": "In our tests on 14 cases in metals, twice the area moved the lowest segregation energy by 0.04 eV on average (6% of the mean size, and at most 0.20 eV), and the change in the work of separation by 0.05 eV on average (5% of the mean size, and at most 0.39 eV). Harder searches on other potentials found a form over 0.05 eV lower, in the bulk or at the boundary, in none of 40 random cases, and on the faces in 1 of 40.", "lab_check": "This sort missed its lab check, of segregation energies in metals. Differences between guests' enthalpies in one metal were off by 0.43 eV, or 139% of their measured size. The median of three of our higher-energy boundaries stood for a polycrystal. Ours is the lowest site's energy at 0 K, while a measurement is made hot, and averages over many sites.", "clean_boundary": {"method": "r²SCAN", "crystal": "fcc", "sigma": 9, "disorientation_deg": 38.94, "energy_J_m2": 1.258, "excess_volume_A": 0.16, "work_of_separation_J_m2": 4.35, "roomiest_hole_radius_A": 2.01, "roomiest_hole_radius_in_the_bulk_A": 1.9, "repeat_in_coincidence_cells": 1, "found_by": "A search of 1,774 trials on interatomic potentials, ranked by the learned PET-MAD, varied the grains' slide, the boundary's number of atoms and its repeat, at the crystal's composition. r²SCAN relaxed the lowest candidates, and this is the lowest of those that ended soundly, or the simplest that ties with it. Another form lies within 3% of its energy."}, "in_the_perfect_crystal": [{"form": "in place of Rh", "r²SCAN": {"site_without_the_guest": {"neighbours": "12 Rh at a mean 2.69 Å", "Voronoi_volume_A3": 13.7}, "guest_to_neighbours_A": {"Rh": [2.5, 2.52, 2.52, 2.54, 2.65, 2.65, 2.69, 2.69, 2.81, 2.82, 2.83, 2.85]}, "guest_Voronoi_volume_A3": 13.4, "largest_move_of_the_host_A": 0.03, "guest_Bader_charge_e": -0.08}}, {"form": "interstitial", "r²SCAN": {"nearest_site_of_the_clean_cell_A": 1.9, "guest_to_neighbours_A": {"Rh": [2.15, 2.15, 2.15, 2.15, 2.15, 2.15]}, "guest_Voronoi_volume_A3": 9.9, "largest_move_of_the_host_A": 0.25, "guest_Bader_charge_e": 0.57, "above_the_lowest_eV": 1.03}}], "at_the_boundary": [{"form": "in place of Rh, 0.7 Å from the plane", "such_places_per_nm2": 6.53, "r²SCAN": {"site_without_the_guest": {"neighbours": "12 Rh at a mean 2.71 Å", "Voronoi_volume_A3": 14.0}, "guest_off_that_site_A": 0.8, "guest_to_neighbours_A": {"Rh": [2.29, 2.29, 2.39, 2.39, 2.4, 2.4]}, "guest_Voronoi_volume_A3": 13.2, "largest_move_of_the_host_A": 0.2, "guest_Bader_charge_e": 0.11, "segregation_energy_eV": -0.96}}, {"form": "in place of Rh, 0.7 Å from the plane", "such_places_per_nm2": 6.53, "r²SCAN": {"site_without_the_guest": {"neighbours": "11 Rh at a mean 2.67 Å", "Voronoi_volume_A3": 13.9}, "guest_to_neighbours_A": {"Rh": [2.43, 2.43, 2.44, 2.48, 2.49, 2.63, 2.65, 2.65, 2.8, 2.8]}, "guest_Voronoi_volume_A3": 13.0, "largest_move_of_the_host_A": 0.2, "guest_Bader_charge_e": -0.03, "segregation_energy_eV": -0.83}}, {"form": "in place of Rh, 1.4 Å from the plane", "such_places_per_nm2": 6.53, "r²SCAN": {"site_without_the_guest": {"neighbours": "12 Rh at a mean 2.72 Å", "Voronoi_volume_A3": 14.1}, "guest_off_that_site_A": 0.71, "guest_to_neighbours_A": {"Rh": [2.31, 2.31, 2.44, 2.44, 2.44, 2.45, 2.86, 2.87]}, "guest_Voronoi_volume_A3": 13.4, "largest_move_of_the_host_A": 0.18, "guest_Bader_charge_e": 0.06, "segregation_energy_eV": -0.8}}, {"form": "in place of Rh, 3.2 Å from the plane (the tightest site)", "such_places_per_nm2": 6.53, "r²SCAN": {"site_without_the_guest": {"neighbours": "11 Rh at a mean 2.64 Å", "Voronoi_volume_A3": 13.6}, "guest_to_neighbours_A": {"Rh": [2.45, 2.51, 2.51, 2.54, 2.55, 2.63, 2.64, 2.65, 2.69, 2.73, 2.74]}, "guest_Voronoi_volume_A3": 13.0, "largest_move_of_the_host_A": 0.2, "guest_Bader_charge_e": -0.07, "segregation_energy_eV": -0.6}}, {"form": "interstitial, 2.6 Å from the plane", "such_places_per_nm2": 6.53, "r²SCAN": {"nearest_site_of_the_clean_cell_A": 1.79, "guest_to_neighbours_A": {"Rh": [2.15, 2.15, 2.2, 2.23, 2.23, 2.28]}, "guest_Voronoi_volume_A3": 10.9, "largest_move_of_the_host_A": 0.37, "guest_Bader_charge_e": 0.4, "segregation_energy_eV": -0.6}}, {"form": "interstitial, 1.0 Å from the plane", "such_places_per_nm2": 6.53, "r²SCAN": {"nearest_site_of_the_clean_cell_A": 1.82, "guest_to_neighbours_A": {"Rh": [2.16, 2.16, 2.2, 2.24, 2.27, 2.27]}, "guest_Voronoi_volume_A3": 11.2, "largest_move_of_the_host_A": 0.39, "guest_Bader_charge_e": 0.38, "segregation_energy_eV": -0.6}}, {"form": "in place of Rh, 2.8 Å from the plane (the roomiest site)", "such_places_per_nm2": 6.53, "r²SCAN": {"site_without_the_guest": {"neighbours": "13 Rh at a mean 2.81 Å", "Voronoi_volume_A3": 15.2}, "guest_off_that_site_A": 0.62, "guest_to_neighbours_A": {"Rh": [2.37, 2.37, 2.41, 2.41, 2.5, 2.5, 2.51, 2.96]}, "guest_Voronoi_volume_A3": 13.6, "largest_move_of_the_host_A": 0.44, "guest_Bader_charge_e": 0.06, "segregation_energy_eV": -0.4}}], "lowest_form": {"segregation_energy_eV": {"r²SCAN": -0.96, "PBEsol": -0.8, "RPBE": -0.89}, "agreement": "The methods agree on the sign. In r²SCAN, PBEsol and RPBE the boundary binds the guest. They span 0.16 eV, or 17% of the largest."}, "cohesion": {"method": "The cell is parted at the weakest cut that was found for the clean boundary (others may be as weak) by 13 Å of vacuum, with a dipole correction, and relaxed. The change in the work of separation is the guest's energy on the faces less that in its lowest form at the boundary (Rice and Wang's measure), so a positive one strengthens it and a negative one embrittles it. This is ideal brittle parting, with no plasticity, and it matters only as far as the guest gathers there. r²SCAN relaxed 6 of the potential's forms on the faces.", "lab_check": "This sort passed its lab check, of the sign of a guest's effect on cohesion in metals. Most of those measurements are loose, and the size of the change is unchecked.", "doubts": ["Some of these results are doubtful; see the notes after them."], "with_the_guest_in_its_lowest_form_on_or_just_under_either_face": {"form": "added, in the outermost plane of a face", "r²SCAN": {"guest_to_neighbours_A": {"Rh": [2.3, 2.3, 2.34, 2.35, 2.63]}, "largest_move_of_the_host_A": 0.09, "guest_Bader_charge_e": 0.0, "change_in_work_function_eV": 0.03, "segregation_energy_eV": -2.62}, "change_in_work_of_separation_eV_per_guest": {"r²SCAN": -1.65, "PBEsol": -1.71, "RPBE": -1.51}, "at_this_coverage": {"r²SCAN": {"J_m2": -0.22, "percent_of_the_clean_work": -5.0}}, "agreement": "The methods agree on the sign. In r²SCAN, PBEsol and RPBE it lowers the work of separation of the boundary. They span 0.20 eV, or 12% of the largest."}, "with_the_guest_left_where_that_cut_finds_it": {"form": "in place of Rh, 1.6 Å beneath the outermost plane of a face, though open to the vacuum", "r²SCAN": {"site_without_the_guest": {"neighbours": "9 Rh at a mean 2.68 Å"}, "guest_off_that_site_A": 0.57, "guest_to_neighbours_A": {"Rh": [2.18, 2.29, 2.36, 2.36, 2.46, 2.54]}, "largest_move_of_the_host_A": 1.06, "guest_Bader_charge_e": 0.12, "change_in_work_function_eV": -0.08, "segregation_energy_eV": -1.73}, "change_in_work_of_separation_eV_per_guest": {"r²SCAN": -0.77, "PBEsol": -0.69, "RPBE": -0.68}, "at_this_coverage": {"r²SCAN": {"J_m2": -0.1, "percent_of_the_clean_work": -2.3}}, "agreement": "The methods agree on the sign. In r²SCAN, PBEsol and RPBE it lowers the work of this parting, which isn't the easiest. They span 0.09 eV, or 12% of the largest."}, "notes_on_the_results": {"doubts": ["In r²SCAN, on the faces, the cell without the guest is magnetic, which may be an artefact.", "So its faces are metastable, and the value of a guest that disturbs them is unsure by up to about 0.5 eV."]}}, "structure": {"about": "The lowest form at the boundary, relaxed in r²SCAN, in Å, from the guest outwards. The boundary is normal to z.", "cell": [[10.75, 0.0, 0.0], [5.375, 11.402, 0.0], [0.0, 0.0, 24.504]], "atoms": "P 0.00 0.00 0.00; Rh -1.39 -0.94 -1.56; Rh 1.39 -0.94 -1.56; Rh 1.32 -1.52 1.29; Rh -1.32 -1.52 1.29; Rh -1.31 1.80 -0.89; Rh 1.31 1.80 -0.89; Rh 2.78 0.53 0.75; Rh -2.78 0.53 0.75; Rh 0.00 -3.12 -0.33; Rh -1.32 0.45 2.96; Rh 1.32 0.45 2.96; Rh 0.00 1.00 -3.13; Rh -1.34 2.77 1.87; Rh 1.34 2.77 1.87; Rh 0.00 3.98 0.06; Rh -2.69 -3.08 -0.33; Rh 2.70 -3.08 -0.33; Rh 0.00 -1.48 -3.95; Rh -2.69 0.99 -3.12; Rh 2.69 0.99 -3.12; Rh 0.00 3.58 -2.44; Rh -4.03 -0.85 -1.48; Rh 4.04 -0.85 -1.48; Rh 0.00 -3.71 2.40; Rh -1.35 -3.38 -2.65; Rh 1.35 -3.38 -2.65; Rh -4.02 1.89 -1.02; Rh 4.02 1.89 -1.02; Rh -1.34 -2.01 3.87; Rh 4.02 -1.66 1.37; Rh 1.34 -2.01 3.87; Rh -4.03 -1.66 1.37; Rh 0.00 2.41 4.13; Rh -2.69 3.98 0.06; Rh 2.69 3.98 0.06; Rh -2.69 -1.47 -3.96; Rh 2.70 -1.47 -3.96; Rh -4.03 0.41 3.00; Rh 4.03 0.41 3.00; Rh 2.67 3.59 -2.46; Rh -2.67 3.59 -2.46; Rh 0.00 -0.13 5.16; Rh -2.68 -3.74 2.43; Rh 2.68 -3.74 2.43; Rh -4.03 2.73 1.85; Rh 4.03 2.73 1.85; Rh 5.37 0.50 0.70; Rh -2.68 2.41 4.13; Rh 2.69 2.41 4.13; Rh -1.34 -5.28 0.81; Rh 1.34 -5.28 0.81; Rh -1.34 0.41 -5.40; Rh 1.34 0.41 -5.40; Rh 0.00 -5.38 -1.51; Rh 1.34 2.88 -4.60; Rh -1.34 2.88 -4.60; Rh 0.00 4.92 2.99; Rh -2.68 -0.15 5.18; Rh 2.68 -0.15 5.18; Rh -4.03 -3.35 -2.64; Rh -4.03 -2.03 3.91; Rh 4.03 -2.03 3.91; Rh -5.37 -3.05 -0.34; Rh -2.69 -5.37 -1.50; Rh 2.69 -5.37 -1.50; Rh 5.38 0.99 -3.12; Rh 0.00 -3.99 -4.90; Rh -2.70 4.92 3.01; Rh 2.70 4.92 3.01; Rh -1.34 -4.63 4.55; Rh 1.34 -4.63 4.55; Rh 0.00 -2.75 6.03; Rh -1.34 -2.06 -6.20; Rh 1.34 -2.06 -6.20; Rh 5.38 3.97 0.05; Rh -4.03 -5.28 0.81; Rh -4.03 0.41 -5.40; Rh 4.03 0.41 -5.40; Rh -1.34 1.79 6.37; Rh 1.35 1.79 6.37; Rh -1.34 5.49 -3.70; Rh 1.34 5.49 -3.70; Rh 4.03 2.88 -4.60; Rh -5.37 -1.46 -3.92; Rh -2.69 -3.97 -4.90; Rh 2.69 -3.97 -4.90; Rh 5.38 3.59 -2.48; Rh -5.37 -3.75 2.44; Rh 1.35 4.31 5.40; Rh -1.35 4.31 5.40; Rh 2.68 -2.75 6.04; Rh -2.68 -2.75 6.04; Rh 5.38 2.41 4.13; Rh 0.00 2.30 -6.88; Rh -5.37 -0.15 5.18; Rh 1.34 -0.86 7.35; Rh -1.34 -0.86 7.35; Rh 0.00 4.80 -5.90; Rh -4.03 -4.64 4.56; Rh -4.04 -2.06 -6.21; Rh 0.00 -0.16 -7.68; Rh 4.04 -2.06 -6.21; Rh 2.69 2.30 -6.88; Rh -2.69 2.30 -6.88; Rh -5.37 -5.36 -1.50; Rh 4.02 5.48 -3.71; Rh -4.03 1.80 6.37; Rh 4.03 1.80 6.37; Rh 5.38 4.91 2.97; Rh -6.72 -3.35 -2.63; Rh 4.03 4.31 5.39; Rh -2.68 4.79 -5.90; Rh 2.69 4.79 -5.90; Rh -2.69 -0.16 -7.68; Rh 2.69 -0.16 -7.68; Rh -5.37 -3.96 -4.89; Rh 4.02 -0.86 7.35; Rh -4.02 -0.86 7.35; Rh 0.00 3.70 7.66; Rh -5.38 -2.76 6.04; Rh -6.72 -5.28 0.81; Rh -1.34 -4.66 -7.08; Rh 1.34 -4.66 -7.08; Rh 0.00 1.07 8.54; Rh 0.00 -5.22 6.85; Rh 6.72 2.88 -4.60; Rh 0.00 -2.76 -8.33; Rh -2.69 3.70 7.66; Rh 2.69 3.70 7.66; Rh -2.69 1.07 8.54; Rh 2.69 1.07 8.54; Rh 2.69 -5.23 6.85; Rh 5.37 2.30 -6.87; Rh -2.68 -5.23 6.85; Rh -1.34 -3.36 8.31; Rh 1.34 -3.36 8.31; Rh -2.69 -2.76 -8.33; Rh 2.69 -2.76 -8.33; Rh 1.34 4.20 -8.15; Rh -1.34 4.20 -8.15; Rh 5.38 4.79 -5.90; Rh -6.72 -4.64 4.56; Rh -5.37 -0.16 -7.68; Rh -4.03 -4.66 -7.08; Rh 6.73 5.48 -3.71; Rh -1.34 1.70 -9.30; Rh 1.34 1.70 -9.30; Rh 6.71 4.31 5.39; Rh 0.00 -1.48 9.61; Rh -4.03 -3.36 8.32; Rh -1.34 -1.03 -9.80; Rh 1.34 -1.03 -9.80; Rh 4.03 4.20 -8.15; Rh 5.38 3.70 7.66; Rh 2.69 -1.48 9.60; Rh -2.69 -1.48 9.60; Rh 5.37 1.06 8.54; Rh -5.37 -5.23 6.85; Rh -4.03 1.70 -9.29; Rh 4.03 1.70 -9.30; Rh -5.37 -2.76 -8.33; Rh 1.34 2.96 9.78; Rh -1.34 2.96 9.78; Rh 0.00 -5.19 -9.29; Rh -4.03 -1.03 -9.80; Rh 4.03 -1.03 -9.80; Rh 1.34 5.58 9.13; Rh -1.35 5.58 9.13; Rh -6.72 -4.66 -7.08; Rh 1.34 0.52 10.74; Rh -1.34 0.52 10.74; Rh 2.69 -5.20 -9.29; Rh -2.69 -5.20 -9.29; Rh 4.03 2.96 9.78; Rh -5.38 -1.48 9.60; Rh 0.00 3.92 -10.45; Rh -6.72 -3.36 8.32; Rh 0.00 -3.13 -10.87; Rh 6.72 4.20 -8.15; Rh 4.03 5.58 9.14; Rh 0.00 -3.98 10.75; Rh 0.00 0.43 -11.46; Rh -2.69 3.92 -10.45; Rh 2.69 3.92 -10.45; Rh 4.03 0.52 10.74; Rh -4.03 0.52 10.74; Rh -2.69 -3.13 -10.87; Rh 2.69 -3.13 -10.87; Rh -2.69 -3.98 10.75; Rh 2.69 -3.98 10.75; Rh -2.69 0.43 -11.46; Rh 2.69 0.43 -11.46; Rh -5.38 -5.20 -9.29; Rh -1.34 -1.78 11.90; Rh 1.34 -1.78 11.90; Rh 0.00 4.67 11.25; Rh 6.72 2.96 9.78; Rh 5.38 3.92 -10.45; Rh -2.69 4.67 11.25; Rh 2.69 4.67 11.25; Rh -5.37 -3.13 -10.87; Rh -1.34 2.57 -12.18; Rh 1.34 2.57 -12.18; Rh 6.72 5.58 9.14; Rh -5.38 -3.98 10.75; Rh 5.38 0.43 -11.46; Rh -4.03 -1.78 11.90; Rh 4.03 -1.78 11.90; Rh -1.34 -5.27 -11.59; Rh 1.34 -5.27 -11.59; Rh -4.03 2.57 -12.18; Rh 4.03 2.57 -12.18; Rh 5.38 4.67 11.25; Rh -4.03 -5.27 -11.59; Rh -6.72 -5.27 -11.59"}, "run_times": ["relaxations with the learned potential PET-MAD, which propose the guest's sites, 3 runs (108 to 216 atoms): 115 to 627 s each on 16 vCPUs (AMD EPYC, Intel Xeon).", "r²SCAN relaxation, 3 runs (108 to 109 atoms): 100 to 263 s each on 8 vCPUs (AMD EPYC).", "r²SCAN single point, with a search for lower electronic states, in the DFT code, 4 runs (108 to 217 atoms): 33 to 295 s each on one H200.", "r²SCAN single point, with a search for lower electronic states, in the DFT code, 4 runs (109 to 217 atoms): 35 to 352 s each on one H100.", "PBEsol stresses of the perfect crystal, for its lattice, in the DFT code (1 atoms): 6 s on 16 vCPUs (AMD EPYC).", "PBEsol single point, with a search for lower electronic states, in the DFT code, 2 runs (108 atoms): 144 to 214 s each on 8 vCPUs (AMD EPYC).", "RPBE stresses of the perfect crystal, for its lattice, in the DFT code (1 atoms): 5 s on 16 vCPUs (AMD EPYC).", "RPBE single point, with a search for lower electronic states, in the DFT code, 2 runs (108 atoms): 247 to 356 s each on 8 vCPUs (AMD EPYC).", "r²SCAN relaxation, 9 runs (216 to 217 atoms): 261 to 536 s each on 16 vCPUs (AMD EPYC).", "r²SCAN single point, with a search for lower electronic states, in the DFT code, 7 runs (216 to 217 atoms): 1,042 to 2,221 s each on 32 vCPUs (AMD EPYC, Intel Xeon).", "PBEsol single point, with a search for lower electronic states, in the DFT code, 3 runs (216 atoms): 36 to 53 s each on one H200.", "RPBE single point, with a search for lower electronic states, in the DFT code, 3 runs (216 atoms): 40 to 57 s each on one H200.", "r²SCAN relaxation (216 atoms): 58 s on one H200.", "r²SCAN relaxation, 4 runs (216 to 217 atoms): 971 to 3,472 s each on 32 vCPUs (AMD EPYC, Intel Xeon).", "r²SCAN relaxation, 4 runs (216 to 217 atoms): 55 to 143 s each on one H100.", "PBEsol single point, with a search for lower electronic states, in the DFT code, 2 runs (216 to 217 atoms): 55 to 62 s each on one H100.", "RPBE single point, with a search for lower electronic states, in the DFT code, 2 runs (216 to 217 atoms): 60 to 65 s each on one H100."]}